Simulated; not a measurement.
{"material": "Fm-3m LaN(100) on Fm-3m NaI(110)", "family": "junctions of semiconductors and insulators", "design": {"substrate": "NaI", "film": "LaN", "fit": 1}, "method": "One abrupt interface between two stoichiometric slabs in vacuum, at 0 K, with the film strained to the substrate. Indices are on the axes of each space group's standard setting. Each crystal was relaxed beforehand in r²SCAN+rVV10 in VASP. The learned potential PET-MAD ranked its faces and endings, and with D3 chose the arrangement, and but for magnetic metals and some other magnets set the film's thinning and inner displacements and each slab's far face, which DFT holds as they are. r²SCAN+rVV10 in our DFT code (PAW, 480 eV, dipole correction) relaxed up to 6 Å on each side of the interface, and the same atoms of each slab alone, for up to three pairs of endings. The values are those of the pair with the highest work of separation less the cost of its two cuts, which is the potential's less what the bare slabs gain in DFT. Band edges are those of the unstrained bulk crystals in HSE06, plus any spin–orbit shift from r²SCAN in VASP, lined up by the atoms' potentials in each slab's middle, and followed to the interface along any field there.", "check_against_measurements": {"summary": "The valence offsets were compared with published measurements on 103 pairs, whatever face was measured, and the conduction offsets on 40, many of them derived from measured gaps. They were 0.91 and 0.93 eV off (root mean square). Half of the valence offsets were within 0.38 eV, but 19 missed by over 1 eV, and the worst by 3.9 eV. Sorted afterwards, those with a face that is said to be made neutral by a partly filled plane, or with a warning of a field, did no better than predicting no change, and those with a gap of over 6 eV were about 1.2 eV off. The work and the dipole are unchecked. About a fifth of the library was added after this comparison: most of its magnets, ordered alloys and semimetals, every crystal of over 24 atoms, and those with Pr, Nd or a noble gas.", "properties": {"valence offset": {"bar": "missed, with a mean error in a change of 0.92 eV, against a bar of 0.35 and 1.76 for predicting no change", "least_change_taken_as_resolved": "0.95 eV"}, "conduction offset": {"bar": "missed, with a mean error in a change of 0.70 eV, against a bar of 0.35 and 1.42 for predicting no change", "least_change_taken_as_resolved": "0.95 eV"}}}, "known_limit": "Our DFT code often warns that a k-mesh, which is shifted off Γ, lacks the crystal's symmetry. For 107 bulk crystals with that warning, the HSE06 gaps were within 0.1 eV of VASP's. Its effect on the slabs is untested.", "warnings": ["Nothing tests how far the two crystals would react in time, or whether this interface could be grown. Other faces, endings or oxygen contents can give very different values."], "substrate": {"formula": "NaI", "space_group": "Fm-3m", "lattice_lengths_A": [6.381, 6.381, 6.381], "face": "(110)", "cells_in_the_ending": 1, "outer_planes_before_relaxing": "NaI, NaI at 2.3 Å", "on_the_relaxed_bare_face": "each element's outermost atom lies at a depth of 0.0 Å for I and 0.3 Å for Na", "hse06_gap_eV": 4.47, "r2scan_rvv10_gap_without_spin_orbit_coupling_eV": 4.49, "spin_orbit_coupling_included": true, "bare_ionisation_energy_eV": 6.18, "bare_electron_affinity_eV": 1.71}, "film": {"formula": "LaN", "space_group": "Fm-3m", "lattice_lengths_A": [5.29, 5.29, 5.29], "face": "(100)", "cells_in_the_ending": 1, "outer_planes_before_relaxing": "LaN, LaN at 2.6 Å", "on_the_relaxed_bare_face": "each element's outermost atom lies at a depth of 0.0 Å for La and 0.1 Å for N", "note": "The lattice lengths are the unstrained crystal's, and the bare levels the strained film's.", "hse06_gap_eV": 0.64, "r2scan_rvv10_gap_without_spin_orbit_coupling_eV": 0.13, "spin_orbit_coupling_included": true, "bare_ionisation_energy_eV": 3.49, "bare_electron_affinity_eV": 2.85}, "fit": "6 cells of LaN(100) on 3 of NaI(110), with [011] along [1-1-2], in 86.4 Å² and 156 atoms; the film is strained by +4.5% and −1.5% in the plane and −0.7% along its normal", "values": {"valence_offset_eV": 2.12, "conduction_offset_eV": -1.71, "work_of_separation_J_per_m2": 0.38, "shortest_distance_across_A": 2.73, "interface_dipole_eV": -0.57, "alignment": "straddling (type I), with the lower conduction edge in LaN and the higher valence edge in LaN"}, "standard_errors": {}, "definitions": {"valence_offset_eV": "The film's valence edge less the substrate's.", "conduction_offset_eV": "The film's conduction edge less the substrate's.", "work_of_separation_J_per_m2": "The energy to part the interface into two relaxed slabs, with the film still strained.", "shortest_distance_across_A": "The shortest distance between an atom of the substrate and one of the film.", "interface_dipole_eV": "How far joining raises the film's levels against the substrate's, from where a common vacuum level puts them."}, "search": ["the learned potential PET-MAD, with D3's dispersion, relaxed 32 placings, and has a work of separation of 0.53 J/m² for this one", "NaI ends, before relaxing and in one cell of its face, in NaI, NaI at 2.3 Å", "LaN ends, before relaxing and in one cell of its face, in LaN, LaN at 2.6 Å"], "other_endings": [], "bonding": "shortest distance across 2.73 Å (N–Na, the film's atom first); contacts within 1.17 times their covalent radii and 0.7 Å of both atoms' shortest: N–Na 1.2 per nm² at 2.73 Å, La–I 4.6 per nm² at 3.32–3.95 Å, La–Na 2.3 per nm² at 3.76–3.80 Å", "structure": {"cell_A": [[4.512, 6.381, 0.0], [-9.024, 6.381, 0.0], [0.0, 0.0, 53.76]], "symbols": "Na I Na I Na I Na I Na I Na I Na I Na I Na I Na I Na I Na I Na I Na I Na I Na I Na I Na I Na I Na I Na I Na I Na I Na I La N La N La N La N La N La N La N La N La N La N La N La N La N La N La N La N La N La N La N La N La N La N La N La N La N La N La N La N La N La N La N La N La N La N La N La N La N La N La N La N La N La N La N La N La N La N La N La N La N La N La N La N La N La N", "substrate_atoms": 48, "positions_from_the_learned_potential_A": [[-2.26, 9.58, 7.43], [-2.25, 6.38, 7.17], [-4.51, 6.38, 9.36], [-4.51, 9.57, 9.49], [-2.26, 9.57, 11.71], [-2.26, 6.38, 11.71], [-4.51, 6.38, 13.97], [-4.51, 9.57, 13.97], [-2.26, 9.57, 16.22], [-2.26, 6.38, 16.22], [-4.51, 6.38, 18.37], [-4.49, 9.57, 18.47], [-2.27, 9.56, 20.7], [-2.18, 6.38, 20.7], [-4.54, 6.35, 22.5], [-4.56, 9.45, 22.89], [2.25, 3.2, 7.43], [-6.77, 6.38, 7.17], [-9.02, 6.38, 9.36], [-0.0, 3.19, 9.49], [2.26, 3.19, 11.71], [-6.77, 6.38, 11.71], [0.0, 0.0, 13.97], [-0.0, 3.19, 13.97], [2.26, 3.19, 16.22], [-6.77, 6.38, 16.22], [4.46, 6.39, 18.42], [0.01, 3.2, 18.45], [-6.71, 9.64, 20.6], [-6.87, 6.37, 20.68], [0.16, 0.25, 23.07], [0.03, 3.25, 22.66], [-2.26, 3.2, 7.43], [2.26, 6.38, 7.17], [0.0, 6.38, 9.36], [-4.51, 3.19, 9.49], [-2.26, 3.19, 11.71], [2.26, 6.38, 11.71], [-0.0, 6.38, 13.97], [0.0, 9.57, 13.97], [-2.26, 3.19, 16.22], [2.26, 6.38, 16.22], [0.05, 6.38, 18.43], [-0.01, 9.57, 18.49], [-2.28, 3.14, 20.6], [2.27, 6.4, 21.03], [-0.15, 6.27, 23.1], [-4.47, 3.25, 22.91], [-6.02, 7.57, 46.59], [-3.39, 8.09, 46.51], [-3.38, 8.1, 44.1], [-6.02, 7.58, 44.18], [-6.02, 7.57, 41.53], [-3.39, 8.1, 41.53], [-3.39, 8.1, 38.9], [-6.02, 7.57, 38.9], [-6.02, 7.57, 36.27], [-3.39, 8.1, 36.27], [-3.39, 8.1, 33.65], [-6.02, 7.57, 33.65], [-6.02, 7.57, 31.02], [-3.39, 8.1, 31.02], [-3.41, 8.09, 28.47], [-6.04, 7.59, 28.4], [-5.96, 7.56, 25.93], [-3.29, 7.89, 26.08], [-3.01, 5.44, 46.59], [-0.38, 5.97, 46.51], [-0.37, 5.98, 44.1], [-3.02, 5.45, 44.18], [-3.01, 5.44, 41.53], [-0.38, 5.98, 41.53], [-0.38, 5.98, 38.9], [-3.01, 5.44, 38.9], [-3.01, 5.44, 36.27], [-0.38, 5.98, 36.27], [-0.38, 5.98, 33.65], [-3.01, 5.44, 33.65], [-3.01, 5.44, 31.02], [-0.38, 5.98, 31.02], [-0.4, 5.95, 28.44], [-3.0, 5.43, 28.43], [-3.07, 5.36, 25.94], [-0.34, 6.11, 25.91], [0.0, 3.32, 46.59], [2.63, 3.84, 46.51], [2.64, 3.85, 44.1], [-0.01, 3.32, 44.18], [-0.0, 3.32, 41.53], [2.63, 3.85, 41.53], [2.63, 3.85, 38.9], [-0.0, 3.32, 38.9], [-0.0, 3.32, 36.27], [2.63, 3.85, 36.27], [2.63, 3.85, 33.65], [-0.0, 3.32, 33.65], [-0.0, 3.32, 31.02], [2.63, 3.85, 31.02], [2.62, 3.85, 28.46], [0.04, 3.33, 28.45], [-0.05, 3.27, 25.92], [2.81, 4.12, 26.11], [-3.76, 10.76, 46.59], [-5.64, 4.9, 46.51], [-5.64, 4.91, 44.1], [-3.77, 10.77, 44.18], [-3.76, 10.76, 41.53], [-5.64, 4.91, 41.53], [-5.64, 4.91, 38.9], [-3.76, 10.76, 38.9], [-3.76, 10.76, 36.27], [-5.64, 4.91, 36.27], [-5.64, 4.91, 33.65], [-3.76, 10.76, 33.65], [-3.76, 10.76, 31.02], [-5.64, 4.91, 31.02], [-5.67, 4.9, 28.44], [-3.72, 10.8, 28.43], [-3.81, 10.85, 25.92], [-5.58, 5.2, 26.06], [-0.75, 8.64, 46.59], [-2.63, 2.78, 46.51], [-2.63, 2.79, 44.1], [-0.76, 8.64, 44.18], [-0.75, 8.64, 41.53], [-2.63, 2.79, 41.53], [-2.63, 2.79, 38.9], [-0.75, 8.64, 38.9], [-0.75, 8.64, 36.27], [-2.63, 2.79, 36.27], [-2.63, 2.79, 33.65], [-0.75, 8.64, 33.65], [-0.75, 8.64, 31.02], [-2.63, 2.79, 31.02], [-2.67, 2.76, 28.47], [-0.79, 8.61, 28.4], [-0.93, 8.47, 25.91], [-2.35, 2.84, 26.12], [2.26, 6.51, 46.59], [0.37, 0.65, 46.51], [0.38, 0.66, 44.1], [2.25, 6.51, 44.18], [2.25, 6.51, 41.53], [0.37, 0.66, 41.53], [0.37, 0.66, 38.9], [2.25, 6.51, 38.9], [2.25, 6.51, 36.27], [0.37, 0.66, 36.27], [0.37, 0.66, 33.65], [2.25, 6.51, 33.65], [2.25, 6.51, 31.02], [0.37, 0.66, 31.02], [0.39, 0.67, 28.44], [2.24, 6.54, 28.42], [2.26, 6.52, 25.97], [0.4, 0.58, 25.93]], "relaxed_positions_A": [[-2.26, 9.58, 7.43], [-2.25, 6.38, 7.17], [-4.51, 6.38, 9.36], [-4.51, 9.57, 9.49], [-2.26, 9.57, 11.71], [-2.26, 6.38, 11.71], [-4.51, 6.38, 13.97], [-4.51, 9.57, 13.97], [-2.26, 9.57, 16.22], [-2.26, 6.38, 16.22], [-4.52, 6.38, 18.45], [-4.49, 9.57, 18.43], [-2.27, 9.55, 20.72], [-2.21, 6.37, 20.73], [-4.56, 6.31, 22.67], [-4.56, 9.47, 22.84], [2.25, 3.2, 7.43], [-6.77, 6.38, 7.17], [-9.02, 6.38, 9.36], [-0.0, 3.19, 9.49], [2.26, 3.19, 11.71], [-6.77, 6.38, 11.71], [0.0, 0.0, 13.97], [0.0, 3.19, 13.97], [2.26, 3.19, 16.22], [-6.77, 6.38, 16.22], [4.45, 6.39, 18.5], [0.01, 3.19, 18.41], [-6.71, 9.63, 20.61], [-6.85, 6.37, 20.72], [0.19, 0.28, 23.21], [0.02, 3.26, 22.62], [-2.26, 3.2, 7.43], [2.26, 6.38, 7.17], [0.0, 6.38, 9.36], [-4.51, 3.19, 9.49], [-2.26, 3.19, 11.71], [2.26, 6.38, 11.71], [0.0, 6.38, 13.97], [0.0, 9.57, 13.97], [-2.26, 3.19, 16.22], [2.26, 6.38, 16.22], [0.06, 6.38, 18.52], [-0.02, 9.57, 18.44], [-2.28, 3.15, 20.61], [2.28, 6.4, 20.95], [-0.18, 6.26, 23.21], [-4.45, 3.19, 22.84], [-6.02, 7.56, 46.7], [-3.39, 8.09, 46.62], [-3.39, 8.09, 44.21], [-6.03, 7.57, 44.29], [-6.02, 7.56, 41.64], [-3.39, 8.1, 41.64], [-3.39, 8.1, 39.01], [-6.02, 7.56, 39.01], [-6.02, 7.56, 36.38], [-3.39, 8.1, 36.38], [-3.39, 8.1, 33.76], [-6.02, 7.56, 33.76], [-6.02, 7.56, 31.13], [-3.39, 8.1, 31.13], [-3.42, 8.08, 28.52], [-6.07, 7.56, 28.41], [-6.01, 7.53, 25.96], [-3.27, 7.98, 26.15], [-3.01, 5.44, 46.7], [-0.38, 5.96, 46.62], [-0.38, 5.97, 44.21], [-3.02, 5.44, 44.29], [-3.01, 5.44, 41.64], [-0.38, 5.97, 41.64], [-0.38, 5.97, 39.01], [-3.01, 5.44, 39.01], [-3.01, 5.44, 36.38], [-0.38, 5.97, 36.38], [-0.38, 5.97, 33.76], [-3.01, 5.44, 33.76], [-3.01, 5.44, 31.13], [-0.38, 5.97, 31.13], [-0.41, 5.94, 28.48], [-2.98, 5.43, 28.46], [-3.06, 5.36, 25.98], [-0.32, 6.16, 25.94], [-0.0, 3.31, 46.7], [2.63, 3.83, 46.62], [2.63, 3.84, 44.21], [-0.01, 3.31, 44.29], [-0.01, 3.31, 41.64], [2.63, 3.84, 41.64], [2.63, 3.84, 39.01], [-0.01, 3.31, 39.01], [-0.01, 3.31, 36.38], [2.63, 3.84, 36.38], [2.63, 3.84, 33.76], [-0.01, 3.31, 33.76], [-0.01, 3.31, 31.13], [2.63, 3.84, 31.13], [2.6, 3.83, 28.51], [0.06, 3.3, 28.47], [-0.06, 3.22, 25.94], [2.86, 4.17, 26.18], [-3.76, 10.75, 46.7], [-5.65, 4.9, 46.62], [-5.64, 4.9, 44.21], [-3.77, 10.76, 44.29], [-3.77, 10.75, 41.64], [-5.65, 4.91, 41.64], [-5.65, 4.91, 39.01], [-3.77, 10.75, 39.01], [-3.77, 10.75, 36.38], [-5.65, 4.91, 36.38], [-5.65, 4.91, 33.76], [-3.77, 10.75, 33.76], [-3.77, 10.75, 31.13], [-5.65, 4.91, 31.13], [-5.68, 4.88, 28.49], [-3.7, 10.79, 28.47], [-3.83, 10.77, 25.96], [-5.51, 5.22, 26.1], [-0.76, 8.63, 46.7], [-2.64, 2.77, 46.62], [-2.63, 2.78, 44.21], [-0.77, 8.63, 44.29], [-0.76, 8.63, 41.64], [-2.64, 2.78, 41.64], [-2.64, 2.78, 39.01], [-0.76, 8.63, 39.01], [-0.76, 8.63, 36.38], [-2.64, 2.78, 36.38], [-2.64, 2.78, 33.76], [-0.76, 8.63, 33.76], [-0.76, 8.63, 31.13], [-2.64, 2.78, 31.13], [-2.68, 2.76, 28.51], [-0.79, 8.58, 28.42], [-0.93, 8.5, 25.93], [-2.33, 2.9, 26.18], [2.25, 6.5, 46.7], [0.37, 0.64, 46.62], [0.37, 0.65, 44.21], [2.24, 6.51, 44.29], [2.25, 6.5, 41.64], [0.37, 0.65, 41.64], [0.37, 0.65, 39.01], [2.25, 6.5, 39.01], [2.25, 6.5, 36.38], [0.37, 0.65, 36.38], [0.37, 0.65, 33.76], [2.25, 6.5, 33.76], [2.25, 6.5, 31.13], [0.37, 0.65, 31.13], [0.36, 0.65, 28.49], [2.22, 6.53, 28.45], [2.23, 6.5, 26.0], [0.43, 0.62, 25.96]], "largest_force_eV_per_A": 0.053}, "run_times": ["structure search with the learned potential PET-MAD and D3 (156 atoms): 222 s on 16 vCPUs (AMD EPYC).", "r²SCAN+rVV10 potentials and edges of a bulk crystal in our DFT code, 2 runs (2 atoms): 3 to 7 s each on 16 vCPUs (AMD EPYC, Intel Xeon).", "HSE06 band edges of a bulk crystal in our DFT code, 2 runs (2 atoms): 4 to 5 s each on 16 vCPUs (AMD EPYC).", "r²SCAN+rVV10 relaxation of a slab in our DFT code, 3 runs (48 to 156 atoms): 16 to 690 s each on 16 vCPUs (AMD EPYC, Intel Xeon).", "r²SCAN+rVV10 single point of a slab in our DFT code, 3 runs (48 to 156 atoms): 18 to 427 s each on 16 vCPUs (AMD EPYC)."]}